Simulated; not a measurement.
{"property": "local vibrational modes of a defect", "host": "rutile GeO₂", "formula": "GeO2", "defect": "a vacancy of Ge paired with an interstitial H", "symbol": "v_Ge–H_i", "charge": "-3", "space_group_of_the_host": "P4_2/mnm", "series": ["Local modes of an interstitial H paired with another defect, in rutile GeO₂", "Local modes of v_Ge–H_i in rutile GeO₂, by charge", "Local modes of v_Ge–H_i(-3) across hosts"], "method": "Every value is calculated by DFT, and not measured, in the plane-wave PAW program VASP 6.6.1, and is in the meta-GGA r²SCAN unless it's under another method's name. The cell has 84 sites, on the lattice of r²SCAN in our DFT code, with one mean-value k-point, a cutoff of 500 eV and the PAW files Ge_d, H_GW and O_GW_new. Its charge has a uniform background, and its forces no correction for that. Each run began with a rough one in PBEsol, from neutral atoms, whose mismatch in charge can set off a BRMIX warning there. The form and spin that it starts from were the lowest at this charge in HSE06, in a search of many sites, shapes and spins in our DFT code, on an earlier build, in which this charge is stable for some Fermi levels. That leaves out states whose carrier spreads into the host's bands. Such a search misses a lower form in about 4% of cases. r²SCAN relaxed that start, and moved the light atom (H#1) by ±0.02 Å along three axes. The other force constants began as the perfect supercell's in r²SCAN, with guessed springs for new bonds. Those that a local mode needs were then calculated, by further moves along it, until at least 95% of it lay along calculated moves. That analysis is by our own code. To compare methods, the screened hybrid HSE06 and the GGAs PBEsol and RPBE were each set to relax the defect in that cell, and to move it there along the highest of those modes, up to three (only the highest of a degenerate set), allowing for a small change in their shape. All keep that one lattice. Each method's own would change its values. A stretch's anharmonic levels solve Schrödinger's equation on r²SCAN's curve along that mode alone. That leaves out its coupling to bends, rotation and the neighbours' own motion, which matters most for H between two atoms or in a strong hydrogen bond. There is no dispersion term, spin–orbit coupling, temperature or zero-point expansion of the lattice.", "lab_check": "For modes of H, r²SCAN passed a check against 43 measured lines, mostly stretches, in Si, Ge, III–V and II–VI compounds and oxides. Taking the anharmonic fundamental where one is given, it was 3.3% off on average and 12% at worst, and its changes between defects in one host were 15% off, with the right sign in all 61 that were over 3%. Ten of those stretches have only a harmonic value, which was 5% too high on average. With the same anharmonic shifts, HSE06 was about 4% off (mostly too high), PBEsol 6% (mostly too low) and RPBE 3%. Over both H and heavier atoms, 45 isotope shifts were 4.6% off. Most of the measured lines were read in abstracts, reviews and tables, and no mode in a gap of the host's bands was among them.", "known_error": "In 95 defects in oxides, nitrides and other crystals with wide gaps, a cell of about twice this size changed local modes by 0.5% on average and 2.6% at most, but for one that relaxed otherwise. A 2×2×2 k-mesh changed those of about 120 defects by 0.2% on average and 3% at most. Harder PAW files at 950 eV changed 115 defects' modes by 0.5% on average and 7% at most. Moving every atom changed three defects' by at most 0.2%. A mode near a band's edge can count as local in one cell and not in another, and one can be missed if it's weakly localised, above all in a gap, or if it lies mostly on a displaced neighbour. Under 1,000 cm⁻¹ HSE06's values, which come from its forces, are now and then rough. ", "definitions": "A local mode here lies outside the perfect crystal's phonon bands (over 1% above their top, or in a gap and 2.5% clear of them), and has at least 30% of its kinetic energy on the light atoms and their neighbours. The defect's other atoms may have modes of their own, which are given apart, and only where they were calculated and lie over 2% above the bands. The point group is that of the atoms within about 3 Å of the defect, to 0.05 Å. Modes that it makes degenerate are given as one, at their mean, since the cell's shape and its k-points can split them, and can lower the point group too. Wavenumbers are harmonic unless they're called anharmonic, and are for each element's commonest isotope. Whether a mode shows in infrared absorption or Raman scattering isn't calculated. A light atom's force constants and own wavenumbers are with every other atom held, along its three principal axes, and aren't lines of a spectrum. Its quartiles are those of the wavenumbers among which its kinetic energy along that axis is shared once all atoms move. Inside the host's bands these are rough, since they rest mostly on the perfect crystal's force constants, and are no sharp lines. A small v is a vacancy.", "notes": ["The perfect host's force constants were calculated with the PAW file Ge_d_GW in place of Ge_d."], "structure_in_r²SCAN": {"shape": "One H lies between the sites, with 1 O at 0.99 Å. A 6-fold site of Ge is empty, 1.01 Å from the H.", "point_group": "Cs", "atoms_Å": {"H#1": "0.000 0.000 0.000", "O#2": "0.299 0.299 0.893", "O#3": "0.313 0.313 -2.027"}, "largest_force_left_eV/Å": 0.005}, "electrons_in_r²SCAN": {"net_spin_μB": 0, "least_gap_within_one_spin_at_the_k_point_eV": 3.25, "energies_of_other_net_spins_above_it_unrelaxed_eV": {"2 μB": 3.36}}, "top_of_the_host's_phonon_bands_in_r²SCAN": "864 cm⁻¹, from the force constants of a perfect cell of 144 sites. Those lack the long-range field of the longest longitudinal optical waves, which may lie higher, or in a gap. Without that field a gap among the optical bands can also close, and a mode in it then isn't listed.", "local_modes": [{"r²SCAN_wavenumber_cm⁻¹": 3371, "degeneracy": 1, "lies": "290% above the host's phonon bands", "motion": "It mainly stretches O#2–H#1.", "shares_of_its_kinetic_energy": {"H#1": 0.94, "O#2": 0.06}, "moves_for_a_longest_of_1": {"H#1": "-0.31 -0.31 -0.90", "O#2": "0.02 0.02 0.06"}, "changes_of_bonds_with_those_moves": {"H#1–O#2": 1.06}, "direction_of_H#1's_move": "26° from the c axis", "isotopes_in_r²SCAN": [{"change": "D in place of H at H#1", "wavenumber_cm⁻¹": 2456, "shift_cm⁻¹": -915.6, "ratio_of_H's_to_D's": 1.373}, {"change": "¹⁸O in place of ¹⁶O at O#2", "wavenumber_cm⁻¹": 3360, "shift_cm⁻¹": -11.1}], "anharmonic_in_r²SCAN": {"fundamental_cm⁻¹": 3152, "change_from_the_harmonic_%": -6.5, "first_overtone_cm⁻¹": 6067, "fundamental_with_D_cm⁻¹": 2341, "ratio_of_H's_to_D's": 1.346, "change_in_O#2–H#1_in_Å_and_energy_in_eV": ["-0.261 2.836", "-0.131 0.476", "0.000 0.000", "0.131 0.247", "0.261 0.727", "0.392 1.212", "0.523 1.608"]}, "by_method_cm⁻¹": {"r²SCAN": 3371, "HSE06": 3465, "PBEsol": 3158, "RPBE": 3280}, "methods'_range_as_%_of_their_mean": 9.2}, {"r²SCAN_wavenumber_cm⁻¹": 1220, "degeneracy": 1, "lies": "41% above the host's phonon bands", "motion": "H#1 moves across its bond to O#2: a bend, or wag.", "shares_of_its_kinetic_energy": {"H#1": 0.87, "O#2": 0.11}, "moves_for_a_longest_of_1": {"H#1": "0.64 0.64 -0.44", "O#2": "-0.06 -0.06 0.04"}, "direction_of_H#1's_move": "64° from the c axis", "isotopes_in_r²SCAN": [{"change": "D in place of H at H#1", "wavenumber_cm⁻¹": 940, "shift_cm⁻¹": -280.2, "ratio_of_H's_to_D's": 1.298}, {"change": "¹⁸O in place of ¹⁶O at O#2", "wavenumber_cm⁻¹": 1213, "shift_cm⁻¹": -7.2}], "by_method_cm⁻¹": {"r²SCAN": 1220, "HSE06": 1231, "PBEsol": 1162, "RPBE": 1185}, "methods'_range_as_%_of_their_mean": 5.7}], "light_atoms_in_r²SCAN": [{"atom": "H#1", "neighbours_Å": {"O#2": 0.988}, "nearest_N_O_or_F_that_it_faces": "O#3, at 2.07 Å from it and 2.92 Å from O#2, with an angle of 142° at the H", "principal_axes": [{"axis": "-0.31 -0.31 -0.90", "force_constant_eV/Å²": 39.7, "own_wavenumber_cm⁻¹": 3272, "quartiles_cm⁻¹": [3370, 3370, 3370]}, {"axis": "-0.64 -0.64 0.44", "force_constant_eV/Å²": 5.0, "own_wavenumber_cm⁻¹": 1162, "quartiles_cm⁻¹": [1220, 1220, 1220]}, {"axis": "-0.71 0.71 0.00", "force_constant_eV/Å²": 0.63, "own_wavenumber_cm⁻¹": 412, "quartiles_cm⁻¹": [310, 370, 430]}], "harmonic_zero_point_energy_saved_by_D_meV": 85}], "bonds_by_method_Å": {"H#1–O#2": {"r²SCAN": 0.988, "HSE06": 0.983, "PBEsol": 1.006, "RPBE": 0.994}, "H#1···O#3": {"r²SCAN": 2.074, "HSE06": 2.115, "PBEsol": 2.005, "RPBE": 1.988}}, "host_crystal": {"primitive_cell_Å": ["0.0000 0.0000 2.8701", "4.4116 0.0000 0.0000", "0.0000 4.4116 0.0000"], "supercell_matrices": {"84 sites": [[3, -1, 0], [0, -2, -1], [-1, 1, -2]]}}, "run_times": ["r²SCAN relaxation, force constants and local modes, in VASP, in the small cell (84 atoms): 2,891 s on 16 vCPUs (AMD EPYC).", "HSE06 relaxation and displacements, in VASP, in the small cell (84 atoms): 2,414 s on 32 vCPUs (AMD EPYC).", "PBEsol relaxation and displacements, in VASP, in the small cell (84 atoms): 649 s on 16 vCPUs (AMD EPYC).", "RPBE relaxation and displacements, in VASP, in the small cell (84 atoms): 778 s on 16 vCPUs (AMD EPYC).", "r²SCAN single point at another spin, in VASP, in the small cell (84 atoms): 352 s on 16 vCPUs (AMD EPYC)."]}